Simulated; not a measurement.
{"formula": "SrGdO(BO3)", "space_group": "Pnma", "property": "band gap", "method": {"name": "HSE06, without phonons or spin–orbit coupling", "program": "dft", "known_error": "In our tests on crystals other than halides to which it gave 4 to 6 eV, HSE06 missed 14 measured band gaps by 0.4 eV on average, nearly always too narrow, and 28 edges of absorption by as much, either way."}, "notes": ["HSE06 with spin–orbit coupling isn't set up here for magnets.", "The remaining notes are on the crystal's structure and ground state.", "r²SCAN can choose the wrong magnetic order, or give one to a crystal that really has none."], "values": {"band_gap_eV": 5.7, "gap_type": "direct", "valence_top_at": "Γ", "conduction_bottom_at": "Γ", "least_direct_gap_eV": 5.7, "band_gap_with_spin_orbit_eV": null}, "structure": {"cell": {"a": 10.956, "b": 3.699, "c": 9.707}, "sites": [["Sr", "4c", 0.083, 0.25, 0.1582], ["Gd", "4c", 0.1109, 0.25, 0.5851], ["B", "4c", 0.2063, 0.25, 0.8654], ["O", "4c", 0.0025, 0.25, 0.3859], ["O", "4c", 0.0791, 0.25, 0.8569], ["O", "4c", 0.2618, 0.25, 0.9927], ["O", "4c", 0.274, 0.25, 0.7449]], "relaxed_in": "r²SCAN", "starting_structure": "a guess, made by putting other elements into another crystal's structure, and relaxing or resizing it with learned potentials"}, "ground_state": {"method": "r²SCAN", "program": "dft", "energy_above_hull_meV_per_atom": 0, "band_gap_eV": 4.53, "magnetic_order": "antiferromagnetic"}, "run_times": {"this_property": ["HSE06 single point with band energies (28 atoms, 12 k-points, bands at 4 k-points, spin-polarised): 71 s on 16 vCPUs (Intel Xeon)."]}}